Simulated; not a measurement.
{"material": "P6₃/mmc Ta₂AlC(0001) on F-43m TbNiSb(110)", "family": "metals on semiconductors and insulators", "design": {"substrate": "TbNiSb", "film": "Ta2AlC", "fit": 1}, "method": "One abrupt interface between two stoichiometric slabs in vacuum, at 0 K, with the film strained to the substrate. Indices are on the axes of each space group's standard setting. Each crystal was relaxed beforehand in r²SCAN+rVV10 in VASP. The learned potential PET-MAD ranked its faces and endings, and with D3 chose the arrangement, and but for magnetic metals and some other magnets set the film's thinning and inner displacements and each slab's far face, which DFT holds as they are. r²SCAN+rVV10 in our DFT code (PAW, 480 eV, dipole correction) relaxed up to 6 Å on each side of the interface, and the same atoms of each slab alone, for up to three pairs of endings. The values are those of the pair with the highest work of separation less the cost of its two cuts, which is the potential's less what the bare slabs gain in DFT. Band edges are those of the unstrained bulk crystals in HSE06, plus any spin–orbit shift from r²SCAN in VASP, lined up by the atoms' potentials in each slab's middle, and followed to the interface along any field there.", "check_against_measurements": {"summary": "The barriers were compared with published measurements on 249 pairs, whatever face was measured and with a pair's two barriers related by its measured gap, and were 0.45 eV off for electrons and 0.53 for holes (root mean square), with the largest misses on wide gaps. Their differences between two substrates under one metal beat predicting none, though for electrons only narrowly without the gaps of over 5 eV, but those between two metals on one substrate didn't: they were 0.44 eV off against 0.38, though 70% of those measured at 0.2 eV or more had the right sign. The works were compared with those of 62 pairs, mostly from liquid drops on ceramics or glass and then raised by 28% (the median by which the solid metals' calculated surface energies exceed their liquids' measured surface tensions), and were 0.76 J/m² too high on average, most of all on nitrides, SiC and diamond, and their differences were worse than predicting none (1.04 against 0.54 J/m²). The dipole is unchecked. Where two metals' barriers were calculated to differ by 0.65 eV or more, the measured difference was typically a third of that, so a ranking of metals is the calculation's, and may not hold in real contacts. The 25 electron barriers that were calculated at 0.6 eV or less, with 1.5 eV or more for holes, were 0.5 eV too low on average. About a fifth of the library was added after this comparison: most of its magnets, ordered alloys and semimetals, every crystal of over 24 atoms, and those with Pr, Nd or a noble gas. Eleven electron barriers with those metals, seven of them Cr's, were then 0.77 eV off, or 0.43 without Cr on BN, which was 2.2 eV too low. Three more were stopped unfinished.", "properties": {"electron barrier": {"bar": "missed, with an error in a change of substrate of 0.63 eV, against a bar of 0.40 and 1.31 for predicting no change", "least_change_taken_as_resolved": "0.65 eV"}, "hole barrier": {"bar": "missed, with an error in a change of substrate of 0.80 eV, against a bar of 0.40 and 1.71 for predicting no change", "least_change_taken_as_resolved": "0.8 eV"}}, "failed": {"a barrier's change between two metals on one substrate": "an error of 0.44 eV, against a bar of 0.40 and 0.38 for predicting no change", "work of separation": "an error in a change of 1.04 J/m², against a bar of 0.45 and 0.54 for predicting no change"}}, "known_limit": "Against measurements of liquid metals on crystals with a gap, this method's works of separation did worse than predicting no change. They are those of ideal, clean faces, and can be many times the measured ones, above all on diamond, SiC and nitrides. Where our DFT code holds a lanthanide's 4f shell in the core, it uses pslibrary's PAW files with an added f projector. That projector was set by agreement with VASP, so a repeat in VASP isn't wholly independent.", "warnings": ["The 4f electrons of Tb are held in the core, as for a trivalent atom, by pslibrary's PAW files with an added f projector that was set by agreement with VASP.", "Nothing tests how far the two crystals would react in time, or whether this interface could be grown. Other faces, endings or oxygen contents can give very different values."], "caution": "Some of these results are doubtful; see the notes after them.", "substrate": {"formula": "TbNiSb", "space_group": "F-43m", "lattice_lengths_A": [6.316, 6.316, 6.316], "face": "(110)", "cells_in_the_ending": 1, "outer_planes_before_relaxing": "TbNiSb, TbNiSb at 2.2 Å", "on_the_relaxed_bare_face": "each element's outermost atom lies at a depth of 0.0 Å for Sb, 0.1 Å for Tb and 0.3 Å for Ni", "hse06_gap_eV": 0.45, "r2scan_rvv10_gap_without_spin_orbit_coupling_eV": 0.43, "spin_orbit_coupling_included": true, "bare_ionisation_energy_eV": 3.84, "bare_electron_affinity_eV": 3.4}, "film": {"formula": "Ta2AlC", "space_group": "P6_3/mmc", "lattice_lengths_A": [3.068, 3.068, 13.912], "face": "(0001)", "cells_in_the_ending": 1, "outer_planes_before_relaxing": "Ta, C at 1.3 Å, Ta at 2.5 Å", "on_the_relaxed_bare_face": "each element's outermost atom lies at a depth of 0.0 Å for Ta, 1.3 Å for C and 4.9 Å for Al", "note": "The lattice lengths are the unstrained crystal's, and the bare levels the strained film's.", "bare_work_function_eV": 5.27}, "fit": "15 cells of Ta₂AlC(0001) on 4 of TbNiSb(110), with [11-20] along [1-10], in 112.8 Å² and 240 atoms; the film is strained by −2.9% and −4.9% in the plane and +2.9% along its normal", "values": {"electron_barrier_eV": 0.1, "hole_barrier_eV": 0.34, "work_of_separation_J_per_m2": 3.37, "shortest_distance_across_A": 2.48, "interface_dipole_eV": 1.77}, "standard_errors": {}, "definitions": {"electron_barrier_eV": "The substrate's conduction edge less the Fermi level.", "hole_barrier_eV": "The Fermi level less the substrate's valence edge.", "work_of_separation_J_per_m2": "The energy to part the interface into two relaxed slabs, with the film still strained.", "shortest_distance_across_A": "The shortest distance between an atom of the substrate and one of the film.", "interface_dipole_eV": "How far joining raises the film's levels against the substrate's, from where a common vacuum level puts them."}, "search": ["the learned potential PET-MAD, with D3's dispersion, relaxed 32 placings of 2 pairs of endings, and has a work of separation of 3.58 J/m² for this one", "TbNiSb ends, before relaxing and in one cell of its face, in TbNiSb, TbNiSb at 2.2 Å", "Ta₂AlC ends, before relaxing and in one cell of its face, in Ta, C at 1.3 Å, Ta at 2.5 Å", "the potential has no spin, and was given Y in place of Tb"], "other_endings": ["in the same DFT with Ta₂AlC ending in Al, Ta at 2.2 Å, which ranks 1.19 J/m² behind: electron barrier 0.12 eV, hole barrier 0.33 eV, dipole +0.74 eV and work of separation 2.23 J/m², with a bare work function of 4.26 eV for Ta₂AlC and Al–Ni nearest across (its joined cell's furthest atom, of Ni, moved 1.36 Å; less sure, for a rearranged joined cell)"], "bonding": "shortest distance across 2.48 Å (Ta–Ni, the film's atom first); contacts within 1.17 times their covalent radii and 0.7 Å of both atoms' shortest: Ta–Ni 10.6 per nm² at 2.48–3.08 Å, Ta–Sb 8.9 per nm² at 2.81–3.23 Å, Ta–Tb 7.1 per nm² at 2.99–3.35 Å", "structure": {"cell_A": [[-8.932, 0.0, 0.0], [-4.466, -12.632, 0.0], [0.0, 0.0, 48.0]], "symbols": "Tb Ni Sb Tb Ni Sb Tb Ni Sb Tb Ni Sb Tb Ni Sb Tb Ni Sb Tb Ni Sb Tb Ni Sb Tb Ni Sb Tb Ni Sb Tb Ni Sb Tb Ni Sb Tb Ni Sb Tb Ni Sb Tb Ni Sb Tb Ni Sb Tb Ni Sb Tb Ni Sb Tb Ni Sb Tb Ni Sb Tb Ni Sb Tb Ni Sb Tb Ni Sb Tb Ni Sb Tb Ni Sb Tb Ni Sb Tb Ni Sb Tb Ni Sb Tb Ni Sb Tb Ni Sb Tb Ni Sb Tb Ni Sb Tb Ni Sb Tb Ni Sb Tb Ni Sb Tb Ni Sb Tb Ni Sb Tb Ni Sb Tb Ni Sb Tb Ni Sb Al Ta C Ta Al Ta C Ta Al Ta C Ta Al Ta C Ta Al Ta C Ta Al Ta C Ta Al Ta C Ta Al Ta C Ta Al Ta C Ta Al Ta C Ta Al Ta C Ta Al Ta C Ta Al Ta C Ta Al Ta C Ta Al Ta C Ta Al Ta C Ta Al Ta C Ta Al Ta C Ta Al Ta C Ta Al Ta C Ta Al Ta C Ta Al Ta C Ta Al Ta C Ta Al Ta C Ta Al Ta C Ta Al Ta C Ta Al Ta C Ta Al Ta C Ta Al Ta C Ta Al Ta C Ta", "substrate_atoms": 120, "positions_from_the_learned_potential_A": [[-6.7, -3.11, 6.69], [-8.94, -4.8, 6.88], [-6.7, -6.25, 6.63], [-8.93, -6.32, 8.94], [-6.7, -1.6, 8.93], [-8.93, -3.15, 8.91], [-6.7, -3.16, 11.16], [-8.93, -4.74, 11.16], [-6.7, -6.32, 11.16], [-8.93, -6.32, 13.4], [-6.7, -1.58, 13.4], [-8.93, -3.16, 13.4], [-6.7, -3.16, 15.63], [-8.93, -4.74, 15.63], [-6.7, -6.32, 15.63], [-8.93, -6.32, 17.86], [-6.7, -1.58, 17.86], [-8.93, -3.16, 17.86], [-6.7, -3.16, 20.1], [-8.93, -4.74, 20.1], [-6.7, -6.32, 20.1], [-8.98, -6.31, 22.3], [-6.7, -1.6, 22.34], [-8.96, -3.15, 22.36], [-6.69, -3.07, 24.59], [-8.94, -4.74, 24.55], [-6.7, -6.21, 24.33], [-8.6, -6.65, 26.63], [-6.7, -1.38, 27.19], [-8.76, -3.49, 26.89], [-2.24, -3.11, 6.69], [-4.47, -4.8, 6.88], [-2.23, -6.25, 6.63], [-4.47, -6.32, 8.94], [-2.23, -1.6, 8.93], [-4.47, -3.15, 8.91], [-2.23, -3.16, 11.16], [-4.47, -4.74, 11.16], [-2.23, -6.32, 11.16], [-4.47, -6.32, 13.4], [-2.23, -1.58, 13.4], [-4.47, -3.16, 13.4], [-2.23, -3.16, 15.63], [-4.47, -4.74, 15.63], [-11.16, -6.32, 15.63], [-4.47, -6.32, 17.86], [-2.23, -1.58, 17.86], [-4.47, -3.16, 17.86], [-2.23, -3.16, 20.1], [-4.47, -4.74, 20.1], [-2.23, -6.32, 20.1], [-4.41, -6.31, 22.3], [-2.23, -1.59, 22.32], [-4.44, -3.15, 22.36], [-2.23, -3.09, 24.69], [-4.45, -4.74, 24.55], [-2.23, -6.3, 24.69], [-4.79, -6.65, 26.63], [-2.22, -2.4, 27.4], [-4.63, -3.49, 26.89], [-6.7, -9.43, 6.69], [-8.94, -11.12, 6.88], [-6.7, -12.57, 6.63], [-4.47, -0.01, 8.94], [-6.7, -7.92, 8.93], [-8.93, -9.46, 8.91], [-6.7, -9.47, 11.16], [-8.93, -11.05, 11.16], [-6.7, -12.63, 11.16], [-4.47, 0.0, 13.4], [-6.7, -7.89, 13.4], [-8.93, -9.47, 13.4], [-6.7, -9.47, 15.63], [-8.93, -11.05, 15.63], [-6.7, -12.63, 15.63], [-8.93, -12.63, 17.86], [-6.7, -7.89, 17.86], [-8.93, -9.47, 17.86], [-6.7, -9.47, 20.1], [-8.93, -11.05, 20.1], [-2.23, 0.0, 20.1], [-4.5, -0.01, 22.3], [-6.7, -7.89, 22.28], [-8.91, -9.46, 22.32], [-6.7, -9.38, 24.62], [-8.95, -11.05, 24.5], [-6.7, -12.51, 24.36], [-4.15, -0.23, 26.71], [-6.69, -9.28, 27.4], [-9.18, -9.69, 26.79], [-11.17, -9.43, 6.69], [-4.47, -11.12, 6.88], [-11.16, -12.57, 6.63], [-8.93, -0.01, 8.94], [-11.17, -7.92, 8.93], [-4.47, -9.46, 8.91], [-11.16, -9.47, 11.16], [-4.47, -11.05, 11.16], [-11.16, -12.63, 11.16], [0.0, 0.0, 13.4], [-11.16, -7.89, 13.4], [-4.47, -9.47, 13.4], [-11.16, -9.47, 15.63], [-4.47, -11.05, 15.63], [-11.16, -12.63, 15.63], [-4.47, -12.63, 17.86], [-11.16, -7.89, 17.86], [-4.47, -9.47, 17.86], [-11.16, -9.47, 20.1], [-4.47, -11.05, 20.1], [-6.7, 0.0, 20.1], [-8.89, -0.01, 22.3], [-11.16, -7.89, 22.3], [-4.49, -9.46, 22.32], [-11.16, -9.44, 24.47], [-4.45, -11.05, 24.5], [-11.16, -12.62, 24.65], [-0.31, -0.23, 26.71], [-11.16, -7.95, 27.12], [-4.21, -9.68, 26.79], [-6.7, -4.42, 41.37], [-5.21, -5.25, 39.12], [-6.69, -6.09, 37.82], [-6.7, -4.4, 36.51], [-5.21, -5.23, 34.24], [-6.69, -4.4, 31.97], [-6.69, -6.07, 30.65], [-5.2, -5.2, 29.37], [-8.18, -1.89, 41.37], [-6.69, -2.73, 39.12], [-8.18, -3.56, 37.82], [-8.18, -1.87, 36.51], [-6.69, -2.7, 34.24], [-8.18, -1.89, 32.02], [-8.17, -3.56, 30.69], [-6.69, -2.71, 29.28], [-5.21, -11.99, 41.37], [-8.18, -0.2, 39.12], [-0.74, -1.03, 37.82], [-5.21, -11.98, 36.51], [-8.18, -0.17, 34.24], [-5.21, -11.96, 31.99], [-0.73, -1.02, 30.73], [-8.14, -0.21, 29.49], [-6.7, -9.47, 41.37], [-5.21, -10.31, 39.12], [-6.69, -11.14, 37.82], [-6.7, -9.45, 36.51], [-5.21, -10.28, 34.24], [-6.69, -9.42, 31.96], [-6.69, -11.14, 30.7], [-5.22, -10.36, 29.36], [-8.18, -6.94, 41.37], [-6.69, -7.78, 39.12], [-8.18, -8.61, 37.82], [-8.18, -6.92, 36.51], [-6.69, -7.75, 34.24], [-8.19, -6.92, 31.95], [-8.17, -8.62, 30.62], [-6.69, -7.73, 29.33], [-3.72, -4.42, 41.37], [-2.23, -5.25, 39.12], [-3.72, -6.09, 37.82], [-3.72, -4.4, 36.51], [-2.23, -5.23, 34.24], [-3.71, -4.41, 31.98], [-3.7, -6.08, 30.62], [-2.23, -5.27, 29.28], [-5.21, -1.89, 41.37], [-3.72, -2.73, 39.12], [-5.21, -3.56, 37.82], [-5.21, -1.87, 36.51], [-3.72, -2.7, 34.24], [-5.2, -1.89, 32.02], [-5.21, -3.56, 30.69], [-3.7, -2.7, 29.44], [-11.16, -11.99, 41.37], [-5.21, -0.2, 39.12], [-6.69, -1.03, 37.82], [-11.16, -11.98, 36.51], [-5.21, -0.17, 34.24], [-11.16, -11.96, 32.0], [-6.69, -1.07, 30.73], [-5.24, -0.21, 29.49], [-3.72, -9.47, 41.37], [-11.16, -10.31, 39.12], [-12.65, -11.14, 37.82], [-3.72, -9.45, 36.51], [-11.16, -10.28, 34.24], [-3.71, -9.44, 31.95], [-12.63, -11.13, 30.67], [-11.16, -10.32, 29.21], [-5.21, -6.94, 41.37], [-3.72, -7.78, 39.12], [-5.21, -8.61, 37.82], [-5.21, -6.92, 36.51], [-3.72, -7.75, 34.24], [-5.2, -6.92, 31.95], [-5.21, -8.62, 30.62], [-3.71, -7.78, 29.36], [-9.67, -4.42, 41.37], [-8.18, -5.25, 39.12], [-9.67, -6.09, 37.82], [-9.67, -4.4, 36.51], [-8.18, -5.23, 34.24], [-9.68, -4.41, 31.98], [-9.68, -6.08, 30.62], [-8.18, -5.2, 29.37], [-2.23, -1.89, 41.37], [-9.67, -2.73, 39.12], [-2.23, -3.56, 37.82], [-2.23, -1.87, 36.51], [-9.67, -2.7, 34.24], [-2.23, -1.87, 32.02], [-2.22, -3.57, 30.68], [-9.68, -2.7, 29.44], [-8.18, -11.99, 41.37], [-2.23, -0.2, 39.12], [-3.72, -1.03, 37.82], [-8.18, -11.98, 36.51], [-2.23, -0.17, 34.24], [-8.18, -11.96, 31.99], [-3.72, -1.02, 30.73], [-2.23, -0.23, 29.39], [-9.67, -9.47, 41.37], [-8.18, -10.31, 39.12], [-9.67, -11.14, 37.82], [-9.67, -9.45, 36.51], [-8.18, -10.28, 34.24], [-9.67, -9.44, 31.95], [-9.69, -11.13, 30.66], [-8.16, -10.36, 29.36], [-11.16, -6.94, 41.37], [-9.67, -7.78, 39.12], [-11.16, -8.61, 37.82], [-11.16, -6.92, 36.51], [-9.67, -7.75, 34.24], [-11.16, -6.92, 31.95], [-11.16, -8.64, 30.61], [-9.68, -7.78, 29.36]], "relaxed_positions_A": [[-6.7, -3.11, 6.69], [-8.94, -4.8, 6.88], [-6.7, -6.25, 6.63], [-8.93, -6.32, 8.94], [-6.7, -1.6, 8.93], [-8.93, -3.15, 8.91], [-6.7, -3.16, 11.16], [-8.93, -4.74, 11.16], [-6.7, -6.32, 11.16], [-8.93, -6.32, 13.4], [-6.7, -1.58, 13.4], [-8.93, -3.16, 13.4], [-6.7, -3.16, 15.63], [-8.93, -4.74, 15.63], [-6.7, -6.32, 15.63], [-8.93, -6.32, 17.86], [-6.7, -1.58, 17.86], [-8.93, -3.16, 17.86], [-6.7, -3.16, 20.1], [-8.93, -4.74, 20.1], [-6.7, -6.32, 20.1], [-8.97, -6.31, 22.3], [-6.7, -1.6, 22.34], [-8.96, -3.15, 22.36], [-6.7, -3.1, 24.58], [-8.95, -4.74, 24.54], [-6.7, -6.23, 24.33], [-8.64, -6.67, 26.6], [-6.69, -1.5, 27.13], [-8.74, -3.5, 26.91], [-2.24, -3.11, 6.69], [-4.47, -4.8, 6.88], [-2.23, -6.25, 6.63], [-4.47, -6.32, 8.94], [-2.23, -1.6, 8.93], [-4.47, -3.15, 8.91], [-2.23, -3.16, 11.16], [-4.47, -4.74, 11.16], [-2.23, -6.32, 11.16], [-4.47, -6.32, 13.4], [-2.23, -1.58, 13.4], [-4.47, -3.16, 13.4], [-2.23, -3.16, 15.63], [-4.47, -4.74, 15.63], [-11.16, -6.32, 15.63], [-4.47, -6.32, 17.86], [-2.23, -1.58, 17.86], [-4.47, -3.16, 17.86], [-2.23, -3.16, 20.1], [-4.47, -4.74, 20.1], [-2.23, -6.32, 20.1], [-4.42, -6.31, 22.3], [-2.23, -1.59, 22.33], [-4.44, -3.15, 22.36], [-2.23, -3.11, 24.72], [-4.44, -4.74, 24.54], [-2.23, -6.3, 24.65], [-4.75, -6.66, 26.61], [-2.23, -2.33, 27.44], [-4.66, -3.5, 26.91], [-6.7, -9.43, 6.69], [-8.94, -11.12, 6.88], [-6.7, -12.57, 6.63], [-4.47, -0.01, 8.94], [-6.7, -7.92, 8.93], [-8.93, -9.46, 8.91], [-6.7, -9.47, 11.16], [-8.93, -11.05, 11.16], [-6.7, -12.63, 11.16], [-4.47, 0.0, 13.4], [-6.7, -7.89, 13.4], [-8.93, -9.47, 13.4], [-6.7, -9.47, 15.63], [-8.93, -11.05, 15.63], [-6.7, -12.63, 15.63], [-8.93, -12.63, 17.86], [-6.7, -7.89, 17.86], [-8.93, -9.47, 17.86], [-6.7, -9.47, 20.1], [-8.93, -11.05, 20.1], [-2.23, 0.0, 20.1], [-4.5, -0.0, 22.31], [-6.7, -7.91, 22.29], [-8.91, -9.47, 22.33], [-6.7, -9.41, 24.65], [-8.95, -11.06, 24.5], [-6.7, -12.55, 24.4], [-4.24, -0.22, 26.72], [-6.7, -9.36, 27.49], [-9.15, -9.7, 26.82], [-11.17, -9.43, 6.69], [-4.47, -11.12, 6.88], [-11.16, -12.57, 6.63], [-8.93, -0.01, 8.94], [-11.17, -7.92, 8.93], [-4.47, -9.46, 8.91], [-11.16, -9.47, 11.16], [-4.47, -11.05, 11.16], [-11.16, -12.63, 11.16], [0.0, 0.0, 13.4], [-11.16, -7.89, 13.4], [-4.47, -9.47, 13.4], [-11.16, -9.47, 15.63], [-4.47, -11.05, 15.63], [-11.16, -12.63, 15.63], [-4.47, -12.63, 17.86], [-11.16, -7.89, 17.86], [-4.47, -9.47, 17.86], [-11.16, -9.47, 20.1], [-4.47, -11.05, 20.1], [-6.7, 0.0, 20.1], [-8.9, -0.0, 22.31], [-11.16, -7.9, 22.32], [-4.48, -9.47, 22.33], [-11.16, -9.46, 24.51], [-4.44, -11.06, 24.5], [-11.16, -12.63, 24.62], [-0.22, -0.23, 26.72], [-11.16, -7.98, 27.14], [-4.24, -9.7, 26.82], [-6.7, -4.42, 41.4], [-5.21, -5.26, 39.14], [-6.7, -6.09, 37.85], [-6.7, -4.4, 36.54], [-5.21, -5.23, 34.27], [-6.7, -4.4, 31.98], [-6.7, -6.07, 30.66], [-5.21, -5.23, 29.36], [-8.19, -1.89, 41.4], [-6.7, -2.73, 39.14], [-8.18, -3.56, 37.85], [-8.19, -1.87, 36.54], [-6.7, -2.7, 34.27], [-8.19, -1.89, 32.03], [-8.18, -3.56, 30.7], [-6.7, -2.72, 29.29], [-5.21, -12.0, 41.4], [-8.19, -0.2, 39.14], [-0.74, -1.04, 37.85], [-5.21, -11.98, 36.54], [-8.19, -0.18, 34.27], [-5.21, -11.97, 32.01], [-0.74, -1.04, 30.74], [-8.14, -0.23, 29.53], [-6.7, -9.47, 41.4], [-5.21, -10.31, 39.14], [-6.7, -11.14, 37.85], [-6.7, -9.45, 36.54], [-5.21, -10.28, 34.27], [-6.7, -9.44, 31.95], [-6.69, -11.16, 30.69], [-5.2, -10.37, 29.4], [-8.19, -6.94, 41.4], [-6.7, -7.78, 39.14], [-8.18, -8.62, 37.85], [-8.19, -6.93, 36.54], [-6.7, -7.76, 34.27], [-8.19, -6.92, 31.96], [-8.18, -8.62, 30.64], [-6.69, -7.74, 29.36], [-3.72, -4.42, 41.4], [-2.23, -5.26, 39.14], [-3.72, -6.09, 37.85], [-3.72, -4.4, 36.54], [-2.23, -5.23, 34.27], [-3.71, -4.41, 31.99], [-3.71, -6.08, 30.64], [-2.23, -5.3, 29.31], [-5.21, -1.89, 41.4], [-3.72, -2.73, 39.14], [-5.21, -3.56, 37.85], [-5.21, -1.87, 36.54], [-3.72, -2.7, 34.27], [-5.21, -1.89, 32.03], [-5.21, -3.56, 30.7], [-3.71, -2.73, 29.45], [-11.16, -12.0, 41.4], [-5.21, -0.2, 39.14], [-6.7, -1.04, 37.85], [-11.16, -11.98, 36.54], [-5.21, -0.18, 34.27], [-11.16, -11.96, 32.02], [-6.7, -1.08, 30.76], [-5.25, -0.23, 29.53], [-3.72, -9.47, 41.4], [-11.16, -10.31, 39.14], [-12.65, -11.14, 37.85], [-3.72, -9.45, 36.54], [-11.16, -10.28, 34.27], [-3.72, -9.44, 31.97], [-12.62, -11.13, 30.68], [-11.16, -10.29, 29.17], [-5.21, -6.94, 41.4], [-3.72, -7.78, 39.14], [-5.21, -8.62, 37.85], [-5.21, -6.93, 36.54], [-3.72, -7.76, 34.27], [-5.21, -6.92, 31.96], [-5.21, -8.63, 30.64], [-3.7, -7.78, 29.37], [-9.68, -4.42, 41.4], [-8.19, -5.26, 39.14], [-9.67, -6.09, 37.85], [-9.67, -4.4, 36.54], [-8.19, -5.23, 34.27], [-9.68, -4.41, 31.99], [-9.68, -6.08, 30.64], [-8.18, -5.23, 29.37], [-2.23, -1.89, 41.4], [-9.67, -2.73, 39.14], [-2.23, -3.56, 37.85], [-2.23, -1.87, 36.54], [-9.67, -2.7, 34.27], [-2.23, -1.88, 32.03], [-2.23, -3.59, 30.68], [-9.68, -2.73, 29.46], [-8.19, -12.0, 41.4], [-2.23, -0.2, 39.14], [-3.72, -1.04, 37.85], [-8.19, -11.98, 36.54], [-2.23, -0.18, 34.27], [-8.18, -11.97, 32.01], [-3.72, -1.04, 30.74], [-2.23, -0.25, 29.4], [-9.68, -9.47, 41.4], [-8.19, -10.31, 39.14], [-9.67, -11.14, 37.85], [-9.67, -9.45, 36.54], [-8.19, -10.28, 34.27], [-9.68, -9.44, 31.96], [-9.7, -11.13, 30.68], [-8.19, -10.37, 29.41], [-11.16, -6.94, 41.4], [-9.67, -7.78, 39.14], [-11.16, -8.62, 37.85], [-11.16, -6.93, 36.54], [-9.67, -7.76, 34.27], [-11.16, -6.92, 31.96], [-11.16, -8.65, 30.63], [-9.69, -7.79, 29.37]], "largest_force_eV_per_A": 0.035}, "notes_on_the_results": {"warnings": ["The joined cell has rearranged, moving an atom of Ni in TbNiSb by 1.6 Å, and another search could end elsewhere."]}, "run_times": ["structure search with the learned potential PET-MAD and D3 (240 atoms): 218 s on 16 vCPUs (Intel Xeon).", "r²SCAN+rVV10 potentials and edges of a bulk crystal in our DFT code (3 atoms): 6 s on 16 vCPUs (AMD EPYC).", "HSE06 band edges of a bulk crystal in our DFT code (3 atoms): 18 s on 16 vCPUs (AMD EPYC).", "r²SCAN+rVV10 relaxation of a slab in our DFT code, 5 runs (120 to 240 atoms): 113 to 1,365 s each on 16 vCPUs (AMD EPYC).", "r²SCAN+rVV10 single point of a slab in our DFT code, 2 runs (240 atoms): 469 to 681 s each on 60 vCPUs (Intel Xeon).", "r²SCAN+rVV10 single point of a slab in our DFT code, 3 runs (120 atoms): 143 to 616 s each on 16 vCPUs (AMD EPYC, Intel Xeon)."]}